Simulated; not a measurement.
{"material": "Fm-3m ZrO₂(110) on C2/c Nb₂O₅(100)", "family": "junctions of semiconductors and insulators", "design": {"substrate": "Nb2O5", "film": "ZrO2 Fm-3m", "fit": 1}, "method": "One abrupt interface between two stoichiometric slabs in vacuum, at 0 K, with the film strained to the substrate. Indices are on the axes of each space group's standard setting. Each crystal was relaxed beforehand in r²SCAN+rVV10 in VASP. The learned potential PET-MAD ranked its faces and endings, and with D3 chose the arrangement, and but for magnetic metals and some other magnets set the film's thinning and inner displacements and each slab's far face, which DFT holds as they are. r²SCAN+rVV10 in our DFT code (PAW, 480 eV, dipole correction) relaxed up to 6 Å on each side of the interface, and the same atoms of each slab alone, for up to three pairs of endings. The values are those of the pair with the highest work of separation less the cost of its two cuts, which is the potential's less what the bare slabs gain in DFT. Band edges are those of the unstrained bulk crystals in HSE06, plus any spin–orbit shift from r²SCAN in VASP, lined up by the atoms' potentials in each slab's middle, and followed to the interface along any field there.", "check_against_measurements": {"summary": "The valence offsets were compared with published measurements on 103 pairs, whatever face was measured, and the conduction offsets on 40, many of them derived from measured gaps. They were 0.91 and 0.93 eV off (root mean square). Half of the valence offsets were within 0.38 eV, but 19 missed by over 1 eV, and the worst by 3.9 eV. Sorted afterwards, those with a face that is said to be made neutral by a partly filled plane, or with a warning of a field, did no better than predicting no change, and those with a gap of over 6 eV were about 1.2 eV off. The work and the dipole are unchecked. About a fifth of the library was added after this comparison: most of its magnets, ordered alloys and semimetals, every crystal of over 24 atoms, and those with Pr, Nd or a noble gas.", "properties": {"valence offset": {"bar": "missed, with a mean error in a change of 0.92 eV, against a bar of 0.35 and 1.76 for predicting no change", "least_change_taken_as_resolved": "0.95 eV"}, "conduction offset": {"bar": "missed, with a mean error in a change of 0.70 eV, against a bar of 0.35 and 1.42 for predicting no change", "least_change_taken_as_resolved": "0.95 eV"}}}, "known_limit": "Our DFT code often warns that a k-mesh, which is shifted off Γ, lacks the crystal's symmetry. For 107 bulk crystals with that warning, the HSE06 gaps were within 0.1 eV of VASP's. Its effect on the slabs is untested.", "warnings": ["Nothing tests how far the two crystals would react in time, or whether this interface could be grown. Other faces, endings or oxygen contents can give very different values."], "caution": "Some of these results are doubtful; see the notes after them.", "substrate": {"formula": "Nb2O5", "space_group": "C2/c", "lattice_lengths_A": [12.77, 4.868, 5.545], "face": "(100)", "cells_in_the_ending": 1, "outer_planes_before_relaxing": "O₂, Nb₂ at 0.8 Å, O₂ at 1.2 Å, O₂ at 2.5 Å", "on_the_relaxed_bare_face": "each element's outermost atom lies at a depth of 0.0 Å for O and 0.8 Å for Nb", "hse06_gap_eV": 4.11, "r2scan_rvv10_gap_without_spin_orbit_coupling_eV": 3.09, "spin_orbit_coupling_included": true, "bare_ionisation_energy_eV": 8.83, "bare_electron_affinity_eV": 4.72}, "film": {"formula": "ZrO2", "space_group": "Fm-3m", "lattice_lengths_A": [5.081, 5.081, 5.081], "face": "(110)", "cells_in_the_ending": 1, "outer_planes_before_relaxing": "ZrO₂, ZrO₂ at 1.8 Å", "on_the_relaxed_bare_face": "each element's outermost atom lies at a depth of 0.0 Å for O and 0.4 Å for Zr", "note": "The lattice lengths are the unstrained crystal's, and the bare levels the strained film's.", "hse06_gap_eV": 5.0, "r2scan_rvv10_gap_without_spin_orbit_coupling_eV": 3.89, "spin_orbit_coupling_included": true, "bare_ionisation_energy_eV": 6.23, "bare_electron_affinity_eV": 1.24}, "fit": "3 cells of ZrO₂(110) on 2 of Nb₂O₅(100), with [001] along [010], in 54.0 Å² and 183 atoms; the film is strained by +2.9% and −4.2% in the plane and −0.5% along its normal", "values": {"valence_offset_eV": -0.17, "conduction_offset_eV": 0.71, "work_of_separation_J_per_m2": 2.15, "shortest_distance_across_A": 1.93, "interface_dipole_eV": -2.77, "alignment": "straddling (type I), with the lower conduction edge in Nb₂O₅ and the higher valence edge in Nb₂O₅"}, "standard_errors": {}, "definitions": {"valence_offset_eV": "The film's valence edge less the substrate's.", "conduction_offset_eV": "The film's conduction edge less the substrate's.", "work_of_separation_J_per_m2": "The energy to part the interface into two relaxed slabs, with the film still strained.", "shortest_distance_across_A": "The shortest distance between an atom of the substrate and one of the film.", "interface_dipole_eV": "How far joining raises the film's levels against the substrate's, from where a common vacuum level puts them."}, "search": ["the learned potential PET-MAD, with D3's dispersion, relaxed 32 placings, and has a work of separation of 2.12 J/m² for this one", "Nb₂O₅ ends, before relaxing and in one cell of its face, in O₂, Nb₂ at 0.8 Å, O₂ at 1.2 Å, O₂ at 2.5 Å", "ZrO₂ ends, before relaxing and in one cell of its face, in ZrO₂, ZrO₂ at 1.8 Å"], "other_endings": [], "bonding": "shortest distance across 1.93 Å (O–Nb, the film's atom first); contacts within 1.17 times their covalent radii and 0.7 Å of both atoms' shortest: O–Nb 5.6 per nm² at 1.93–2.22 Å, Zr–O 7.4 per nm² at 2.06–2.22 Å", "structure": {"cell_A": [[4.868, 0.0, 0.0], [0.0, 11.089, 0.0], [0.0, 0.0, 50.4]], "symbols": "O O Nb Nb O O O O O O Nb Nb O O O O Nb Nb O O O O O O Nb Nb O O O O Nb Nb O O O O O O Nb Nb O O O O Nb Nb O O O O O O Nb Nb O O O O Nb Nb O O O O O O Nb Nb O O O O Nb Nb O O O O O O Nb Nb O O Zr O O Zr O O Zr O O Zr O O Zr O O Zr O O Zr O O Zr O O Zr O O Zr O O Zr O O Zr O O Zr O O Zr O O Zr O O Zr O O Zr O O Zr O O Zr O O Zr O O Zr O O Zr O O Zr O O Zr O O Zr O O Zr O O Zr O O Zr O O Zr O O Zr O O Zr O O Zr O O Zr O O", "substrate_atoms": 84, "positions_from_the_learned_potential_A": [[0.14, 5.12, 6.57], [4.73, 2.35, 6.56], [1.08, 3.54, 7.36], [3.78, 0.77, 7.36], [2.33, 2.12, 7.35], [2.54, 4.9, 7.35], [4.35, 0.87, 9.16], [0.51, 3.64, 9.16], [2.71, 2.78, 10.49], [2.15, 5.55, 10.49], [3.68, 1.32, 10.89], [1.18, 4.09, 10.89], [4.52, 4.97, 11.7], [0.35, 2.2, 11.7], [2.79, 1.14, 12.79], [2.08, 3.91, 12.79], [3.61, 4.81, 13.61], [1.26, 2.03, 13.61], [4.59, 3.34, 13.99], [0.28, 0.57, 13.99], [1.95, 2.5, 15.33], [2.92, 5.27, 15.33], [0.28, 4.43, 16.67], [4.59, 1.66, 16.67], [1.26, 2.97, 17.05], [3.61, 0.19, 17.05], [2.08, 1.09, 17.86], [2.79, 3.86, 17.86], [0.36, 2.8, 18.99], [4.52, 0.02, 19.0], [1.18, 0.94, 19.81], [3.72, 3.7, 19.86], [2.12, 4.99, 20.17], [2.73, 2.24, 20.2], [4.29, 4.19, 21.58], [0.57, 1.36, 21.6], [2.79, 0.46, 23.11], [2.23, 3.2, 23.11], [3.55, 4.45, 23.42], [1.26, 1.51, 23.36], [4.75, 2.89, 23.96], [0.29, 5.77, 23.98], [0.14, 10.67, 6.57], [4.73, 7.89, 6.56], [1.08, 9.08, 7.36], [3.78, 6.31, 7.36], [2.33, 7.67, 7.35], [2.54, 10.44, 7.35], [4.35, 6.41, 9.16], [0.51, 9.19, 9.16], [2.71, 8.32, 10.49], [2.15, 0.01, 10.49], [3.68, 6.86, 10.89], [1.18, 9.64, 10.89], [4.52, 10.52, 11.7], [0.35, 7.74, 11.7], [2.79, 6.69, 12.79], [2.08, 9.46, 12.79], [3.61, 10.35, 13.61], [1.26, 7.58, 13.61], [4.59, 8.89, 13.99], [0.28, 6.12, 13.99], [1.95, 8.04, 15.33], [2.92, 10.82, 15.33], [0.28, 9.97, 16.67], [4.59, 7.2, 16.67], [1.26, 8.51, 17.05], [3.61, 5.74, 17.05], [2.08, 6.63, 17.86], [2.79, 9.4, 17.86], [0.31, 8.35, 18.92], [4.49, 5.55, 18.92], [1.21, 6.44, 19.63], [3.7, 9.24, 19.85], [2.17, 10.56, 20.17], [2.61, 7.8, 20.2], [4.31, 9.6, 21.58], [0.21, 6.9, 21.24], [2.63, 6.08, 22.96], [2.06, 8.76, 22.96], [3.54, 9.8, 23.44], [1.05, 7.14, 22.83], [4.64, 8.11, 23.98], [0.33, 10.91, 23.93], [0.14, 10.7, 43.6], [1.33, 1.45, 43.84], [3.84, 1.46, 43.84], [2.57, 1.46, 42.17], [3.77, 10.7, 42.02], [1.36, 10.7, 42.02], [0.14, 10.7, 40.17], [1.36, 1.46, 40.24], [3.81, 1.46, 40.23], [2.58, 1.46, 38.46], [3.78, 10.7, 38.46], [1.37, 10.7, 38.46], [0.14, 10.7, 36.67], [1.35, 1.46, 36.67], [3.8, 1.46, 36.67], [2.58, 1.46, 34.88], [3.78, 10.7, 34.88], [1.37, 10.7, 34.88], [0.14, 10.7, 33.09], [1.35, 1.46, 33.09], [3.8, 1.46, 33.09], [2.58, 1.46, 31.31], [3.78, 10.7, 31.31], [1.37, 10.7, 31.31], [0.13, 10.77, 29.52], [1.22, 1.46, 29.63], [3.69, 1.46, 29.46], [2.57, 1.48, 27.71], [3.83, 10.46, 27.83], [1.4, 10.89, 27.7], [0.16, 10.82, 25.98], [1.41, 1.53, 25.53], [3.92, 1.45, 26.29], [0.14, 3.3, 43.6], [1.33, 5.15, 43.84], [3.84, 5.15, 43.84], [2.57, 5.15, 42.17], [3.77, 3.3, 42.02], [1.36, 3.3, 42.02], [0.14, 3.31, 40.17], [1.36, 5.15, 40.24], [3.81, 5.15, 40.23], [2.58, 5.15, 38.46], [3.78, 3.31, 38.46], [1.37, 3.3, 38.46], [0.14, 3.31, 36.67], [1.35, 5.15, 36.67], [3.8, 5.15, 36.67], [2.58, 5.15, 34.88], [3.78, 3.31, 34.88], [1.37, 3.3, 34.88], [0.14, 3.31, 33.09], [1.35, 5.15, 33.09], [3.8, 5.15, 33.09], [2.58, 5.15, 31.31], [3.78, 3.31, 31.31], [1.37, 3.3, 31.31], [0.13, 3.31, 29.51], [1.33, 5.03, 29.49], [3.72, 5.38, 29.43], [2.46, 5.13, 27.62], [3.78, 3.49, 27.8], [1.36, 3.11, 27.71], [0.08, 3.22, 25.99], [0.89, 5.14, 26.34], [3.33, 4.5, 25.42], [0.14, 7.0, 43.6], [1.33, 8.85, 43.84], [3.84, 8.85, 43.84], [2.57, 8.85, 42.17], [3.77, 7.0, 42.02], [1.36, 7.0, 42.02], [0.14, 7.01, 40.17], [1.36, 8.85, 40.24], [3.81, 8.85, 40.23], [2.58, 8.85, 38.46], [3.78, 7.0, 38.46], [1.37, 7.0, 38.46], [0.14, 7.0, 36.67], [1.35, 8.85, 36.67], [3.8, 8.85, 36.67], [2.58, 8.85, 34.88], [3.78, 7.0, 34.88], [1.37, 7.0, 34.88], [0.14, 7.0, 33.09], [1.35, 8.85, 33.09], [3.8, 8.85, 33.09], [2.58, 8.85, 31.31], [3.78, 7.0, 31.31], [1.37, 7.0, 31.31], [0.16, 7.0, 29.59], [1.26, 9.0, 29.49], [3.64, 8.53, 29.43], [2.41, 8.9, 27.67], [3.4, 7.03, 26.91], [1.21, 7.02, 27.86], [0.16, 6.98, 25.84], [0.94, 8.84, 26.2], [3.27, 9.84, 25.36]], "relaxed_positions_A": [[0.14, 5.12, 6.57], [4.73, 2.35, 6.56], [1.08, 3.54, 7.36], [3.78, 0.77, 7.36], [2.33, 2.12, 7.35], [2.54, 4.9, 7.35], [4.35, 0.87, 9.16], [0.51, 3.64, 9.16], [2.71, 2.78, 10.49], [2.15, 5.55, 10.49], [3.68, 1.32, 10.89], [1.18, 4.09, 10.89], [4.52, 4.97, 11.7], [0.35, 2.2, 11.7], [2.79, 1.14, 12.79], [2.08, 3.91, 12.79], [3.61, 4.81, 13.61], [1.26, 2.03, 13.61], [4.59, 3.34, 13.99], [0.28, 0.57, 13.99], [1.95, 2.5, 15.33], [2.92, 5.27, 15.33], [0.28, 4.43, 16.67], [4.59, 1.66, 16.67], [1.26, 2.97, 17.05], [3.61, 0.19, 17.05], [2.08, 1.09, 17.86], [2.79, 3.86, 17.86], [0.36, 2.8, 19.0], [4.53, 0.02, 19.0], [1.18, 0.94, 19.8], [3.72, 3.71, 19.86], [2.13, 5.0, 20.17], [2.72, 2.24, 20.19], [4.3, 4.2, 21.58], [0.57, 1.37, 21.58], [2.8, 0.48, 23.09], [2.26, 3.2, 23.12], [3.58, 4.5, 23.42], [1.25, 1.56, 23.34], [4.76, 2.9, 23.96], [0.28, 5.78, 23.96], [0.14, 10.67, 6.57], [4.73, 7.89, 6.56], [1.08, 9.08, 7.36], [3.78, 6.31, 7.36], [2.33, 7.67, 7.35], [2.54, 10.44, 7.35], [4.35, 6.41, 9.16], [0.51, 9.19, 9.16], [2.71, 8.32, 10.49], [2.15, 0.01, 10.49], [3.68, 6.86, 10.89], [1.18, 9.64, 10.89], [4.52, 10.52, 11.7], [0.35, 7.74, 11.7], [2.79, 6.69, 12.79], [2.08, 9.46, 12.79], [3.61, 10.35, 13.61], [1.26, 7.58, 13.61], [4.59, 8.89, 13.99], [0.28, 6.12, 13.99], [1.95, 8.04, 15.33], [2.92, 10.82, 15.33], [0.28, 9.97, 16.67], [4.59, 7.2, 16.67], [1.26, 8.51, 17.05], [3.61, 5.74, 17.05], [2.08, 6.63, 17.86], [2.79, 9.4, 17.86], [0.31, 8.35, 18.93], [4.49, 5.54, 18.92], [1.2, 6.44, 19.63], [3.7, 9.24, 19.85], [2.18, 10.57, 20.18], [2.6, 7.8, 20.22], [4.33, 9.58, 21.57], [0.19, 6.9, 21.23], [2.6, 6.08, 22.98], [2.08, 8.77, 22.96], [3.55, 9.86, 23.44], [1.04, 7.19, 22.81], [4.65, 8.12, 23.98], [0.35, 10.93, 23.93], [0.15, 10.7, 43.6], [1.35, 1.46, 43.83], [3.85, 1.46, 43.84], [2.59, 1.46, 42.17], [3.78, 10.7, 42.02], [1.38, 10.7, 42.02], [0.16, 10.71, 40.17], [1.38, 1.46, 40.24], [3.83, 1.46, 40.23], [2.59, 1.46, 38.45], [3.8, 10.7, 38.46], [1.39, 10.7, 38.45], [0.16, 10.7, 36.67], [1.36, 1.46, 36.67], [3.82, 1.46, 36.67], [2.59, 1.46, 34.88], [3.8, 10.7, 34.88], [1.39, 10.7, 34.88], [0.16, 10.7, 33.09], [1.36, 1.46, 33.09], [3.82, 1.46, 33.09], [2.59, 1.46, 31.31], [3.8, 10.7, 31.31], [1.39, 10.7, 31.31], [0.14, 10.76, 29.51], [1.24, 1.47, 29.63], [3.71, 1.47, 29.46], [2.59, 1.48, 27.7], [3.83, 10.48, 27.82], [1.41, 10.88, 27.7], [0.19, 10.83, 25.98], [1.44, 1.54, 25.55], [3.93, 1.45, 26.27], [0.15, 3.31, 43.6], [1.35, 5.15, 43.83], [3.85, 5.15, 43.84], [2.59, 5.15, 42.17], [3.78, 3.31, 42.02], [1.38, 3.3, 42.02], [0.16, 3.31, 40.17], [1.38, 5.15, 40.24], [3.83, 5.15, 40.23], [2.59, 5.16, 38.45], [3.8, 3.31, 38.46], [1.39, 3.31, 38.45], [0.16, 3.31, 36.67], [1.36, 5.16, 36.67], [3.82, 5.15, 36.67], [2.59, 5.16, 34.88], [3.8, 3.31, 34.88], [1.39, 3.31, 34.88], [0.16, 3.31, 33.09], [1.36, 5.16, 33.09], [3.82, 5.15, 33.09], [2.59, 5.16, 31.31], [3.8, 3.31, 31.31], [1.39, 3.31, 31.31], [0.15, 3.31, 29.51], [1.33, 5.04, 29.49], [3.73, 5.39, 29.43], [2.46, 5.13, 27.61], [3.78, 3.49, 27.8], [1.37, 3.13, 27.72], [0.09, 3.22, 26.0], [0.91, 5.14, 26.32], [3.34, 4.51, 25.42], [0.15, 7.0, 43.6], [1.35, 8.85, 43.83], [3.85, 8.85, 43.84], [2.59, 8.85, 42.17], [3.78, 7.0, 42.02], [1.38, 7.0, 42.02], [0.16, 7.01, 40.17], [1.38, 8.85, 40.24], [3.83, 8.85, 40.23], [2.59, 8.85, 38.45], [3.8, 7.0, 38.46], [1.39, 7.0, 38.45], [0.16, 7.0, 36.67], [1.36, 8.85, 36.67], [3.82, 8.85, 36.67], [2.59, 8.85, 34.88], [3.8, 7.0, 34.88], [1.39, 7.0, 34.88], [0.16, 7.0, 33.09], [1.36, 8.85, 33.09], [3.82, 8.85, 33.09], [2.59, 8.85, 31.31], [3.8, 7.0, 31.31], [1.39, 7.0, 31.31], [0.17, 7.0, 29.59], [1.27, 8.99, 29.49], [3.66, 8.56, 29.43], [2.42, 8.91, 27.67], [3.43, 7.05, 26.91], [1.23, 7.02, 27.86], [0.17, 6.99, 25.82], [0.95, 8.85, 26.2], [3.28, 9.86, 25.35]], "largest_force_eV_per_A": 0.02}, "notes_on_the_results": {"warnings": ["The joined cell has rearranged, moving an atom of O in ZrO₂ by 1.3 Å, and another search could end elsewhere."]}, "run_times": ["structure search with the learned potential PET-MAD and D3 (183 atoms): 781 s on 16 vCPUs (AMD EPYC).", "r²SCAN+rVV10 potentials and edges of a bulk crystal in our DFT code, 2 runs (3 to 14 atoms): 3 to 8 s each on 16 vCPUs (AMD EPYC, Intel Xeon).", "HSE06 band edges of a bulk crystal in our DFT code, 2 runs (3 to 14 atoms): 7 to 19 s each on 16 vCPUs (Intel Xeon).", "r²SCAN+rVV10 relaxation of a slab in our DFT code, 3 runs (84 to 183 atoms): 75 to 568 s each on 16 vCPUs (AMD EPYC).", "r²SCAN+rVV10 single point of a slab in our DFT code, 3 runs (84 to 183 atoms): 48 to 156 s each on 16 vCPUs (AMD EPYC)."]}